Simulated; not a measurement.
{"property": "cleavage", "host": "Si2N2O", "host_structure": "sinoite", "plane": "(1 0 0)", "series": ["The cleavage of sinoite Si2N2O", "The cleavage of sinoite crystals on (1 0 0)"], "definition": "The work of separation is the energy to part the crystal at a cut, per unit area, and so is the sum of the two new faces' energies. The rigid one moves the two sides apart with no atom relaxed, and the traction is its slope with the opening. The cut is the one with the lowest relaxed work that was found in the plane's own cell, and the lowest work also counts any wider cell that was searched. Griffith's toughness is the stress intensity at which a sharp mode-I crack on this plane releases the lowest work, by anisotropic elasticity in plane strain. It is given as a range over the directions of the crack's front. It leaves out lattice trapping and plastic flow, so a ductile metal's real toughness is far higher. The z axis is the plane's normal, so a slab's upper face is (1 0 0).", "method": "r²SCAN in VASP 6.6.1 (a patched build), on 40 atoms that are 17.8 Å thick, in a cell of 4.85 × 5.50 Å, with about 12.5 Å of vacuum once they're apart. The learned potential PET-MAD ranked 21 cuts of the plane's own cell, and searched the lowest for other forms, in 136 relaxations from shakes and bursts of heat. It searched 3 doubled cells likewise, for reconstructions and stepped cuts, in 3382 more. r²SCAN then relaxed the starts that are listed, and every value and structure here is DFT's. No atom was added or removed, and a reconstruction of a longer period would be missed. Forms in which N or O pairs as in a molecule were left out, where there was any other. Proposed forms in which a layer peels off were left out, since in a metastable crystal they begin another phase. So were clean faces on which the search's heat or hard shakes had put an atom on another element's site, or sunk one metal below another, which takes diffusion. The slab's middle, with 10 of its atoms, was held as in the crystal. The rest was relaxed on 8 k-points, and the energy is on 18 k-points, with Gaussian smearing of 0.07 eV and, where its faces differ, a dipole correction. A relaxation had that only if the slab has a gap and its two vacuum levels differ by over 1 eV. The closed cell has the same points in the plane, and its cut was opened by lengthening its third vector. All values are from plane waves to 600 eV and the PAW datasets Si, N_GW_new and O_GW_new. Stresses were corrected for the basis's Pulay stress. Moments, parallel on each face, were tried on the atoms that lose bonds, in the rigid cut and in any low slab with a gap under 0.6 eV. A magnetic state is given if it's over 4 meV lower, so where moments are just setting in, a traction can be too high by a few per cent of the peak. PBEsol and r²SCAN+rVV10 repeated the key energies, and the traction at r²SCAN's peak, as single points on its structures, strained to their own lattices, but for r²SCAN+rVV10, which is on r²SCAN's. HSE06 repeated the relaxed work on the unstrained structures and 8 k-points, with r²SCAN's change to the finer mesh added. The other functionals had the starting moments of r²SCAN's magnetic states, and tried no others. Bader's charges are from critic2. Neighbours are listed out to 1.98 Å, or to 1.22 times the nearest one's distance if that is more, and gaps are those on the k-mesh. There is no spin–orbit coupling, zero-point motion or temperature.", "known_errors": "On the cases calculated so far, the main method missed its check against published measurements, most of them taken from abstracts or at second hand: Griffith's toughness was off by 31% (0.18 MPa√m) at the median of 37 measured planes of brittle crystals, and too low in 25, and the order was right in 92% of the pairs whose measurements differ by over 30%. The plane of lowest toughness was one that is seen to cleave most readily in 36 of 47 crystals. In a sample of planes, a finer k-mesh or a thicker slab moved the work by under 1%, but by 3% where a face reconstructs deeply. Single points in a second code, our DFT code, on the same structures gave most works within 2%, and all within about 4%. With dispersion a slab still attracts its images: twice the vacuum raised such functionals' works by up to 0.013 J/m², which is 3% of a layered crystal's. A harder search of the wider cells was then added wherever a wider form competes, except in metallic elements, but such a plane may have a still lower one. The traction is that of the cut of the lowest rigid work, and on the learned potential another cut's peak is over 10% lower in 4% of planes.", "doubts": ["Some of these results are doubtful; see the notes after them."], "rigid_work_of_separation_J_per_m2": {"r2SCAN": 6.81, "PBEsol": 6.3, "r2SCAN+rVV10": 7.08}, "relaxed_work_of_separation_J_per_m2": {"r2SCAN": 4.54, "PBEsol": 4.08, "r2SCAN+rVV10": 4.79, "HSE06": 4.37}, "relaxed_work_of_separation_in_a_wider_cell_J_per_m2": {"r2SCAN": 4.29, "PBEsol": 3.88, "r2SCAN+rVV10": 4.55, "HSE06": 4.15}, "agreement_on_the_lowest_work": "The methods span 0.67 J/m², or 16% of their mean size.", "peak_traction_GPa": {"r2SCAN": 54.8, "PBEsol": 51.5, "r2SCAN+rVV10": 55.5}, "agreement_on_the_traction": "The methods span 4 GPa, or 7% of their mean size.", "opening_at_the_peak_r2SCAN_ang": 0.45, "Griffith_toughness_r2SCAN_MPa_sqrt_m": [1.03, 1.05], "stiffness_along_the_normal_r2SCAN_GPa": 325, "cut": {"bonds_broken_in_the_cell": "2 Si–O of 1.63 Å", "outermost_atoms": "1 O on both faces", "shape": "it shares one atomic plane's atoms between the sides", "bonds_broken_per_nm2": 7.5, "rigid_work_per_broken_bond_r2SCAN_eV": 5.67}, "perfect_crystal_r2SCAN": {"space_group": "Cmc2_1 (36)", "conventional_cell_to_which_the_indices_refer": {"a_ang": 8.882, "b_ang": 5.498, "c_ang": 4.854}, "gap_eV": 5.64, "atoms": [{"element": "N", "neighbours_ang": "3 Si at 1.724", "bader_charge_e": -2.33}, {"element": "Si", "neighbours_ang": "1 O at 1.625, 3 N at 1.724", "bader_charge_e": 3.16}, {"element": "O", "neighbours_ang": "2 Si at 1.625", "bader_charge_e": -1.65}]}, "starts_on_the_coarser_mesh_r2SCAN": [{"start": "the rigid cut", "cut": {"bonds_broken_in_the_cell": "2 Si–O of 1.63 Å, 4 Si–N of 1.72 Å", "outermost_atoms": "1 Si on both faces", "shape": "the sides interlock by 1.30 Å"}, "work_J_per_m2": 5.8, "ended": "with atoms on other sites"}, {"start": "the rigid cut", "work_J_per_m2": 5.46}, {"start": "another start's end, with its atoms renumbered", "cut": {"bonds_broken_in_the_cell": "2 Si–O of 1.63 Å, 4 Si–N of 1.72 Å", "outermost_atoms": "1 Si on both faces", "shape": "the sides interlock by 1.30 Å"}, "work_J_per_m2": 5.8}, {"start": "the potential's lowest", "work_J_per_m2": 4.54, "ended": "as the one given"}, {"start": "a shake of the best", "work_J_per_m2": 4.54}, {"start": "the potential's lowest", "cells": 2, "cut": "another, which is stepped", "work_J_per_m2": 4.49}, {"start": "a shake of the best", "cells": 2, "cut": "another, which is stepped", "work_J_per_m2": 4.49}, {"start": "the potential's lowest", "cells": 2, "work_J_per_m2": 4.29, "ended": "as the one given"}, {"start": "a shake of the best", "cells": 2, "work_J_per_m2": 4.29}], "relaxed_slab_r2SCAN": {"slab_gap_eV": 4.39, "ionisation_energy_of_the_highest_filled_level_which_may_be_a_surface_state_eV": 7.08, "outermost_atoms_of_either_face": [{"element": "O", "depth_ang": 0.0, "moved_outwards_ang": -0.58, "moved_sideways_ang": 1.48, "neighbours_ang": "1 Si at 1.706, 1 Si at 1.732", "bader_charge_e": -1.59}, {"element": "Si", "depth_ang": 1.21, "moved_outwards_ang": -0.22, "moved_sideways_ang": 0.47, "neighbours_ang": "1 O at 1.706, 2 N at 1.718, 1 N at 1.743", "bader_charge_e": 3.11}, {"element": "Si", "depth_ang": 1.22, "moved_outwards_ang": -0.23, "moved_sideways_ang": 0.53, "neighbours_ang": "3 N at 1.736, 1 O at 1.732", "bader_charge_e": 3.09}, {"element": "N", "depth_ang": 1.34, "moved_outwards_ang": 0.02, "moved_sideways_ang": 0.55, "neighbours_ang": "1 Si at 1.714, 1 Si at 1.732, 1 Si at 1.754", "bader_charge_e": -2.31}, {"element": "N", "depth_ang": 1.67, "moved_outwards_ang": 0.26, "moved_sideways_ang": 0.55, "neighbours_ang": "2 Si at 1.726, 1 Si at 1.741", "bader_charge_e": -2.32}], "structure": {"cell_ang": [[4.854, 0.0, 0.0], [0.0, 5.498, 0.0], [0.0, 0.0, 30.3]], "atoms_ang": ["N -0.266 -0.247 8.497", "N -2.730 1.078 8.523", "Si -3.476 -0.421 9.007", "Si -1.115 1.103 9.195", "O 0.092 -2.441 6.828", "O -3.480 4.649 10.599", "Si -0.910 3.722 8.038", "Si -3.696 2.447 8.049", "N -2.617 3.796 8.171", "N -0.220 2.527 9.103", "N -0.614 2.067 13.195", "N -3.041 3.433 13.195", "Si -3.794 1.921 13.562", "Si -1.367 3.578 13.562", "O -1.269 0.906 10.764", "O -3.541 7.084 15.132", "Si -1.373 6.282 12.348", "Si -3.772 4.690 12.224", "N -3.030 6.159 12.719", "N -0.579 4.789 12.653", "N -0.603 4.839 17.545", "N -3.006 6.209 17.610", "Si -3.800 4.715 17.915", "Si -1.345 6.307 18.039", "O -1.114 3.913 15.132", "O -3.696 10.092 19.499", "Si -1.367 9.077 16.702", "Si -3.794 7.419 16.702", "N -3.041 8.931 17.069", "N -0.614 7.565 17.069", "N -0.190 7.202 22.092", "N -2.647 8.471 21.160", "Si -3.337 7.276 22.225", "Si -1.269 8.551 22.214", "O -1.053 6.349 19.664", "O -2.335 13.439 23.435", "Si -1.049 11.419 21.257", "Si -3.541 9.895 21.068", "N -2.693 11.245 21.767", "N -0.303 9.920 21.740"]}}, "slab_in_the_wider_cell_r2SCAN": {"cell": "7.33 × 7.33 Å at 97°", "sort": "a reconstruction of the same cut", "slab_gap_eV": 4.2, "ionisation_energy_of_the_highest_filled_level_which_may_be_a_surface_state_eV": 6.94, "outermost_atoms_of_the_upper_face": [{"element": "O", "depth_ang": 0.0, "neighbours_ang": "2 Si at 1.710", "bader_charge_e": -1.59}, {"element": "O", "depth_ang": 0.1, "neighbours_ang": "1 Si at 1.688, 1 Si at 1.705", "bader_charge_e": -1.6}, {"element": "Si", "depth_ang": 1.1, "neighbours_ang": "1 O at 1.707, 1 N at 1.721, 1 N at 1.740, 1 N at 1.767", "bader_charge_e": 3.09}, {"element": "Si", "depth_ang": 1.23, "neighbours_ang": "1 O at 1.688, 2 N at 1.747, 1 N at 1.769", "bader_charge_e": 3.09}, {"element": "N", "depth_ang": 1.26, "neighbours_ang": "1 Si at 1.749, 1 Si at 1.767, 1 Si at 1.844", "bader_charge_e": -2.29}], "outermost_atoms_of_the_lower_face": [{"element": "O", "depth_ang": 0.0, "neighbours_ang": "2 Si at 1.710", "bader_charge_e": -1.59}, {"element": "O", "depth_ang": 0.1, "neighbours_ang": "1 Si at 1.688, 1 Si at 1.705", "bader_charge_e": -1.6}, {"element": "Si", "depth_ang": 1.1, "neighbours_ang": "1 O at 1.707, 1 N at 1.721, 1 N at 1.740, 1 N at 1.767", "bader_charge_e": 3.09}, {"element": "Si", "depth_ang": 1.22, "neighbours_ang": "1 O at 1.688, 2 N at 1.747, 1 N at 1.768", "bader_charge_e": 3.09}, {"element": "N", "depth_ang": 1.26, "neighbours_ang": "1 Si at 1.749, 1 Si at 1.767, 1 Si at 1.844", "bader_charge_e": -2.29}], "structure": {"cell_ang": [[4.854, -5.498, 0.0], [4.854, 5.498, 0.0], [0.0, 0.0, 30.3]], "atoms_ang": ["N -0.237 0.177 8.726", "N -2.742 1.556 9.140", "Si -3.499 -0.011 9.117", "Si -1.001 1.502 9.414", "O 0.122 -0.785 6.626", "O -3.580 3.915 10.667", "Si -0.939 4.110 8.011", "Si -3.543 3.096 9.225", "N -2.638 4.199 8.176", "N -0.186 2.916 9.012", "N -0.614 2.066 13.195", "N -3.041 3.432 13.195", "Si -3.794 1.921 13.562", "Si -1.367 3.578 13.562", "O -0.916 1.198 10.946", "O -3.541 7.084 15.132", "Si -1.410 6.359 12.172", "Si -3.795 4.586 12.172", "N -3.077 6.146 12.565", "N -0.629 4.820 12.539", "N -0.651 4.850 17.699", "N -3.024 6.227 17.631", "Si -3.777 4.714 17.864", "Si -1.368 6.411 18.090", "O -1.114 3.913 15.132", "O -3.821 9.698 19.695", "Si -1.367 9.076 16.701", "Si -3.794 7.419 16.701", "N -3.041 8.931 17.068", "N -0.614 7.564 17.068", "N -0.213 6.797 22.087", "N -2.750 8.104 21.630", "Si -3.369 6.655 22.346", "Si -1.118 7.899 21.038", "O -1.156 7.081 19.596", "O -2.405 12.962 23.533", "Si -1.073 11.007 21.146", "Si -3.656 9.537 21.339", "N -2.684 10.871 21.793", "N -0.317 9.440 21.123", "N 4.598 0.126 8.470", "N 2.102 1.490 7.886", "Si 1.156 0.006 7.730", "Si 3.625 1.460 8.924", "O 4.879 -1.964 6.728", "O 1.369 4.749 10.597", "Si 3.914 4.341 7.918", "Si 1.146 2.955 7.849", "N 2.207 4.318 8.096", "N 4.532 2.892 8.634", "N 4.239 2.066 13.195", "N 1.813 3.432 13.195", "Si 1.060 1.921 13.562", "Si 3.487 3.578 13.562", "O 3.460 1.297 10.568", "O 1.312 7.084 15.132", "Si 3.503 6.282 12.398", "Si 1.068 4.706 12.214", "N 1.836 6.164 12.713", "N 4.256 4.769 12.629", "N 4.263 4.834 17.549", "N 1.798 6.176 17.726", "Si 1.016 4.638 18.092", "Si 3.495 6.290 18.049", "O 3.739 3.913 15.132", "O 1.509 9.804 19.318", "Si 3.487 9.076 16.701", "Si 1.060 7.419 16.701", "N 1.813 8.931 17.068", "N 4.239 7.564 17.068", "N 4.632 6.678 22.168", "N 2.239 8.079 21.249", "Si 1.486 6.886 22.250", "Si 3.571 8.042 22.413", "O 3.797 6.247 19.667", "O 2.548 11.783 23.638", "Si 3.581 10.990 22.534", "Si 1.424 9.495 20.848", "N 2.187 10.818 21.540", "N 4.528 9.506 22.376"]}}, "notes_on_the_results": {"doubts": ["From either of two starts, a single point for PBEsol's value kept under half the moments of the state that it repeats, so it may be another magnetic state's.", "The narrow slab's relaxation reaches its held middle, whose bonds changed by up to 1.3% and whose forces reach 1.0 eV/Å. So a thicker slab may give a lower work.", "Even in the plane's own cell, the clean faces are a reconstruction that the search found, and which may need heat to form. Relaxed as they were cut, their work without spin is 0.92 J/m², or 20%, higher.", "The wider slab's relaxation reaches its held middle, whose bonds changed by up to 2.5% and whose forces reach 2.5 eV/Å. So a thicker slab may give a lower work.", "Atoms over 2 Å below the wider slab's faces moved by up to 1.6 Å, which in a metastable crystal may begin another phase. Part of the gain would then be the crystal's, and grow with the slab's thickness."]}, "run_times": ["r²SCAN relaxation of the crystal, in VASP (10 atoms): 195 s on 32 vCPUs (AMD EPYC).", "a search of cuts and their faces on the learned potential PET-MAD (40 atoms): 648 s on 16 vCPUs (Intel Xeon).", "r²SCAN relaxation of a slab, in VASP, 9 runs (40 to 80 atoms): 197 to 6,043 s each on 32 vCPUs (AMD EPYC, Intel Xeon).", "r²SCAN relaxation of a slab, from a shake, in VASP, 3 runs (40 to 80 atoms): 978 to 4,320 s each on 32 vCPUs (AMD EPYC).", "r²SCAN single point of a slab, in VASP, 9 runs (40 to 80 atoms): 194 to 1,285 s each on 32 vCPUs (AMD EPYC, Intel Xeon).", "r²SCAN single point of the closed cell, in VASP, 2 runs (40 atoms): 74 to 130 s each on 32 vCPUs (AMD EPYC).", "r²SCAN single point of a partly opened cut, in VASP, 10 runs (40 atoms): 100 to 874 s each on 32 vCPUs (AMD EPYC, Intel Xeon).", "PBEsol relaxation of the crystal, in VASP (10 atoms): 74 s on 32 vCPUs (AMD EPYC).", "PBEsol single point of the closed cell, in VASP (40 atoms): 106 s on 32 vCPUs (AMD EPYC).", "PBEsol single point of a slab, in VASP, 5 runs (40 to 80 atoms): 170 to 1,370 s each on 32 vCPUs (AMD EPYC, Intel Xeon).", "PBEsol single point of a partly opened cut, in VASP (40 atoms): 92 s on 32 vCPUs (AMD EPYC).", "r²SCAN+rVV10 single point of the closed cell, in VASP (40 atoms): 126 s on 32 vCPUs (AMD EPYC).", "r²SCAN+rVV10 single point of a slab, in VASP, 5 runs (40 to 80 atoms): 193 to 1,438 s each on 32 vCPUs (AMD EPYC, Intel Xeon).", "r²SCAN+rVV10 single point of a partly opened cut, in VASP (40 atoms): 179 s on 32 vCPUs (AMD EPYC).", "HSE06 single point of the closed cell, in VASP (40 atoms): 851 s on 32 vCPUs (AMD EPYC).", "HSE06 single point of a slab, in VASP, 3 runs (40 to 80 atoms): 1,914 to 7,698 s each on 32 vCPUs (AMD EPYC, Intel Xeon).", "a search of faces in a wider cell on the learned potential PET-MAD, 6 runs (80 atoms): 1,476 to 6,857 s each on 16 vCPUs (AMD EPYC, Intel Xeon).", "r²SCAN phonons and stiffness of the unstrained crystal, in VASP (20 atoms): 1,104 s on 32 vCPUs (AMD EPYC)."]}